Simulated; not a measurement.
{"reaction": "Si(CH3)4 + Si2H6 → CH3Si(CH3)2SiH3 + SiH3CH3", "what": "Silylation in the gas: CH3 on Si changes places with SiH3 on the Si of Si2H6.", "about": "One reaction of two uncharged molecules in the gas. The first is a precursor for atomic layer or chemical vapour deposition, a fragment of one or the product of its earlier exchanges, and the other a co-reactant, etchant, by-product or radical that it may meet. Such reactions run where doses overlap, and are only analogues of those on a surface. The reaction was listed by rule, so the same pair may react faster in another way, and its molecules may never have been made. Each is taken as a monomer, though some, such as BH3 and many of Al's, dimerise. Formulas show which atoms are joined, and no multiple bonds.", "method": {"program": "PySCF 2.15.1, in Gaussian basis sets with density fitting. Elements beyond Kr have scalar-relativistic core potentials, and lighter ones no relativity.", "search": "The learned potential OrbMol-v2 searched each molecule's shapes, conformers and spins. It sought the path from random guesses with the bonds half made, and by drawing the free molecules together, and followed each saddle down on both sides. Isomers of one complex are taken to interconvert freely.", "structures": "The lowest few forms of each molecule and the lowest path's saddles were relaxed in ωB97X-D3(BJ), in def2-TZVP with def2-SVP on C and H. So were that path's intermediates, and the reactants' complex and the deepest one where the potential binds them by over 34 kJ/mol, in one whole spin. That functional also gave the harmonic vibrations (by finite differences), the dipoles, the Mayer bond orders and the Hirshfeld charges, whose free atoms are spherical, spin-restricted Hartree–Fock ones.", "energies": "Single points on those structures in def2-TZVPD, with no counterpoise correction. ωB97M-V is the main method, and each molecule has the spin that is lowest in it. Open shells are unrestricted, and so is a singlet saddle, pair's complex or molecule with a partly filled d shell, where ωB97X-D3(BJ) finds that lower. Those states were tested for stability only in that functional, from which the others start. The d⁰ molecules of Cr, Ru and Os were tested too, unless a doubt says otherwise, but are taken as open shells only where all four functionals prefer that by 8 kJ/mol or more, since exact exchange favours it. Other singlet molecules are restricted and untested. r²SCAN has no exact exchange, and usually puts barriers too low. Spin–orbit coupling is left out, but for the levels of free O, OH and halogen atoms, which are from separate first-order PBE0 runs in our DFT code.", "CCSD(T)": "On restricted Hartree–Fock orbitals with a frozen core, in def2-TZVPP, plus MP2's change on going to def2-QZVPP. It isn't extrapolated to a complete basis. Transition metals' outer s and p shells, and the d shells of Ga to Br and In to I, are correlated in these valence bases with no counterpoise correction, which overbinds their saddles and complexes (by up to 26 kJ/mol, or 39%, in a few tests in MP2).", "thermal_terms": "Ideal gases at 1 bar, of rigid rotors with unscaled harmonic vibrations, each in one conformer. The entropy of modes under about 100 cm⁻¹ is damped by Grimme's formula. All the methods share these terms.", "rates": "Transition-state theory from the free reactants over each saddle, with Eckart's tunnelling. That is in series with their meeting, as hard spheres 5 Å across, and with the products' parting, by detailed balance with such a meeting (or for a single product, with its falling apart at kT/h). They're forward rates, in the limit of high pressure, with any complex in a steady state. An error of 10 kJ/mol changes one eightfold at 300 °C. The shared entropies' error can be tenfold too, and isn't in the spread."}, "known_errors": ["Against measurements on small molecules, ωB97M-V missed three of our five marks. Its reaction enthalpies are off by 7 kJ/mol on average (8%) in 27 cases with no transition metal, which passed, and by 20 (24%) in 14 with one, which missed. Its 16 rates of abstraction are off threefold on average, which passed. Its 12 other rates are off twentyfold, and their changes between like cases by 106%, which missed. The worst are its only two of transition metals: Ti(NMe2)4 with NH3 is ten million times too slow, for no known reason, and Fe(CO)4 with H2, which changes spin, 20,000 times too fast. Its 20 activation energies are off by 7 kJ/mol (42%), which missed. In that order CCSD(T), which lacks that Ti case, is off by 6%, 16%, elevenfold, eightfold and 21%. Four more cases have no calculated rate. Nearly all the rates are of silanes and germanes, and none is of Mo, W, Ru, Rh or Ir, nor of an exchange between centres, a silylation, an addition to an oxo or a transfer of O.", "In 47 random cases with a rate, most of them small, a separate search from other random starts gave one over ten times higher in 1 (2%), by 300,000 times, and over ten times lower in 2.", "DFT refines only the potential's lowest saddle for a stage, unless that fails. "], "molecules": {"Si(CH3)4": {"spin": "singlet", "reacting_bonds": ["Si–C 1.88 Å, order 1.12"], "charges_e": ["Si +0.39"], "dipole_D": 0.0, "symmetry_number": 12}, "Si2H6": {"spin": "singlet", "reacting_bonds": ["Si–Si 2.33 Å, order 0.95"], "charges_e": ["Si +0.20"], "dipole_D": 0.0, "symmetry_number": 6}, "CH3Si(CH3)2SiH3": {"spin": "singlet", "reacting_bonds": ["Si–Si 2.33 Å, order 0.93"], "charges_e": ["Si +0.29"], "dipole_D": 1.33, "symmetry_number": 3}, "SiH3CH3": {"spin": "singlet", "reacting_bonds": ["Si–C 1.87 Å, order 1.10"], "charges_e": ["Si +0.31"], "dipole_D": 0.83, "symmetry_number": 3}}, "reaction_enthalpy_at_298_K_kJ_mol": {"ωB97M-V": 9.2, "PW6B95-D3(BJ)": 7.3, "PBE0-D3(BJ)": 7.4, "r²SCAN-D4": 9.0, "CCSD(T)": 9.0, "range": "1.9 kJ/mol, 23% of their mean size", "signs": "agree"}, "of_which_zero_point_kJ_mol": 1.0, "reaction_entropy_at_298_K_J_mol_K": 18.2, "ωB97M-V_reaction_free_energy_at_1_bar_kJ_mol": {"100 °C": 2.7, "200 °C": 1.3, "300 °C": 0.1, "400 °C": -1.0}, "paths": [{"whole_spin": "singlet", "tries": 216, "path": "The lowest found. A lower one may exist.", "stages": [{"imaginary_mode_cm-1": "378i", "enthalpy_over_the_free_reactants_at_298_K_kJ_mol": {"ωB97M-V": 343.2, "PW6B95-D3(BJ)": 328.8, "PBE0-D3(BJ)": 327.6, "r²SCAN-D4": 335.9, "CCSD(T)": 358.8, "range": "31.2 kJ/mol, 9% of their mean size", "signs": "agree"}, "of_which_zero_point_kJ_mol": 10.4, "entropy_at_298_K_J_mol_K": -173.2, "parting": ["Si–C 2.15 Å, order 0.54", "Si–Si 2.59 Å, order 0.55"], "forming": ["Si–Si 2.79 Å, order 0.38", "Si–C 2.05 Å, order 0.64"], "other_bonds_between_the_two": ["Si–Si 2.67 Å, order 0.34"], "charge_on_the_first_reactants_atoms_e": 0.21, "structure_Å": "C 0.00 0.00 0.00; H -0.57 0.88 -0.34; H -0.71 -0.70 0.47; H 0.41 -0.51 -0.89; Si 1.35 0.41 1.26; C 2.02 1.93 -0.10; H 1.24 2.42 0.50; H 2.79 2.74 -0.09; H 1.68 1.77 -1.12; C 1.84 -1.35 1.73; H 1.98 -1.97 0.83; H 0.97 -1.75 2.27; H 2.73 -1.45 2.37; C 0.47 1.40 2.60; H 0.22 0.73 3.43; H 1.04 2.24 3.01; H -0.47 1.79 2.18; Si 3.77 0.90 0.24; H 3.94 0.97 -1.26; H 3.97 -0.56 0.44; H 4.87 1.81 0.68; Si 3.55 1.14 2.81; H 4.91 0.53 2.96; H 2.78 0.60 3.97; H 3.71 2.61 3.08"}]}], "rates": {"°C": [100, 200, 300, 400], "log10_rate_constant_cm3_per_molecule_and_s": {"ωB97M-V": [-63.5, -53.2, -46.4, -41.6], "PW6B95-D3(BJ)": [-61.5, -51.6, -45.1, -40.5], "PBE0-D3(BJ)": [-61.3, -51.4, -45.0, -40.4], "r²SCAN-D4": [-62.5, -52.4, -45.7, -41.1], "CCSD(T)": [-65.7, -54.9, -47.8, -42.8], "range": [4.4, 3.5, 2.8, 2.4]}, "ωB97M-V_log10_chance_per_collision": [-54.0, -43.8, -37.1, -32.3], "ωB97M-V_limited_at_300_°C_by": "a saddle", "ωB97M-V_tunnelling_factor_at_the_highest_saddle": [1.1, 1.1, 1.0, 1.0]}, "run_times": ["search over shapes, conformers and spins, with the learned potential OrbMol-v2, 4 runs (8 to 17 atoms): 14 to 30 s each on 4 vCPUs (AMD EPYC, Intel Xeon).", "ωB97X-D3(BJ) relaxations and vibrations, and single points in four functionals, in PySCF, 2 runs (17 atoms): 282 to 369 s each on 8 vCPUs (AMD EPYC).", "ωB97X-D3(BJ) relaxations and vibrations, and single points in four functionals, in PySCF, 2 runs (8 atoms): 60 to 72 s each on 4 vCPUs (AMD EPYC).", "search for a reaction's path, with the learned potential OrbMol-v2, 2 runs (25 atoms): 711 to 1,025 s each on 16 vCPUs (AMD EPYC, Intel Xeon).", "ωB97X-D3(BJ) saddle search and vibrations, and single points in four functionals, in PySCF (25 atoms): 3,449 s on 8 vCPUs (Intel Xeon).", "CCSD(T) in a triple-zeta basis, and MP2 in that and a quadruple-zeta one, in PySCF (25 atoms): 4,177 s on 32 vCPUs (AMD EPYC).", "CCSD(T) in a triple-zeta basis, and MP2 in that and a quadruple-zeta one, in PySCF, 2 runs (17 atoms): 1,135 to 1,156 s each on 16 vCPUs (AMD EPYC).", "CCSD(T) in a triple-zeta basis, and MP2 in that and a quadruple-zeta one, in PySCF, 2 runs (8 atoms): 39 to 59 s each on 4 vCPUs (AMD EPYC)."]}